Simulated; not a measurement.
{"series": "Core-level shifts of the host's atoms around an interstitial guest next to a vacancy of Zr in Hf₀.₅Zr₀.₅O₂ in hafnia's polar orthorhombic form, with Hf and Zr in alternate (001) planes", "what_changes": "the guest and the charge, and with them at times the shape or the kind of site", "about": "These values are gathered from the members' own records, and the series may have further members that aren't given here. A pair of members is compared in the methods that have both. The methods disagree on it if two put it in opposite orders, each by more than any stated margin, and it's otherwise too close to tell if one is within that margin. Signs are counted likewise. A percentage is null where the mean size is within the margin. Agreement between methods doesn't show that they're right.", "quantities": [{"quantity": "the O 1s shift of any O that is bonded to H, or else of the defect's own O, or else of the one whose bonds it changes most, or if our count of bonds finds none, of the one within 5.5 Å that has the largest initial-state shift, against its own site in the perfect crystal (or, if it's on none, the mean of the sites), in eV", "methods_and_checks": ["Each is a ΔSCF shift in VASP, with a whole core hole, on r²SCAN's structure in a cell of 144 sites, and is positive for a higher binding energy. A small v is a vacancy. This method missed its lab check: r²SCAN's shifts of hosts' atoms were a mean 56% off those measured for the same bonds at surfaces, at interfaces and in films, mostly too large at charged defects and too small at neutral ones, and its shifts of guests were 89% off. That of Si–H in silicon had the wrong sign, and no metal's line was checked."], "members": [{"member": "v_Zr–H_i(-1)", "note": "The O is on or near a site of its own, 1.0 Å from the nearest part of the defect, and has 1 H at 0.98 Å and 2 Hf at 2.09 to 2.15 Å. Another O's initial-state shift in r²SCAN is the other way, -0.85 eV against this one's +0.58.", "r²SCAN": 1.35, "HSE06": 1.33, "PBEsol": 1.22}, {"member": "v_Zr–H_i(-3)", "note": "The O is on or near a site of its own, 1.0 Å from the nearest part of the defect, and has 1 H at 0.97 Å, 1 Hf at 2.14 Å and 1 Zr at 2.17 Å. Another O shifts the other way, by -1.22 eV in r²SCAN.", "r²SCAN": 0.99, "HSE06": 0.97, "PBEsol": 0.87}], "agreement": {"margin": 0.1, "all methods": {"on_each_member's_sign": {"agree": 2, "disagree": 0}, "on_each_pair's_order": {"agree": 1, "disagree": 0}}, "HSE06 against r²SCAN": {"on_each_member's_sign": {"agree": 2, "disagree": 0}, "on_each_pair's_order": {"agree": 1, "disagree": 0}, "mean_difference": -0.02, "mean_absolute_difference_as_percent_of_the_mean_size": 1.7, "mean_absolute_difference_in_changes_between_members_as_percent_of_their_mean_size": 0.0}, "PBEsol against r²SCAN": {"on_each_member's_sign": {"agree": 2, "disagree": 0}, "on_each_pair's_order": {"agree": 1, "disagree": 0}, "mean_difference": -0.125, "mean_absolute_difference_as_percent_of_the_mean_size": 10.7, "mean_absolute_difference_in_changes_between_members_as_percent_of_their_mean_size": 2.8}}}]}